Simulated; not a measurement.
{"series": "Interstitials at the coherent twin boundary on (1 1 1) in zinc-blende BN", "what_changes": "the guest", "about": "These values are gathered from the members' own records, and the series may have further members that aren't given here. A pair of members is compared in the methods that have both. The methods disagree on it if two put it in opposite orders, each by more than any stated margin, and it's otherwise too close to tell if one is within that margin. Signs are counted likewise. A percentage is null where the mean size is within the margin. Agreement between methods doesn't show that they're right.", "quantities": [{"quantity": "the segregation energy on the lowest site found in the fault's own layers, in eV", "methods_and_checks": [{"for": ["interstitial H, at a charge of +1", "interstitial Li, at a charge of +1", "interstitial Na, at a charge of +1", "interstitial Cu, at a charge of +1"], "about": "Each energy is against a site far from the fault, and is negative where the fault binds the guest. The fault is polar: in r²SCAN an electron's potential energy steps by +0.04 eV across it, as the height rises towards the cation face. So a positive guest lies 0.040 eV higher anywhere below the fault, until free carriers screen the step. Its energies are shifted to count from the crystal on the other side, with the repeated cell's own field taken out. Every method takes r²SCAN's step, so they agree more than they otherwise would. r²SCAN relaxed a member in the DFT code, with plane waves and PAW, and any other functional is a single point on that structure, scaled to its own volume but for HSE06 and TASK. No segregation energy has been checked against a measurement."}, {"for": ["interstitial He, neutral"], "about": "Each energy is against a site far from the fault, and is negative where the fault binds the guest. r²SCAN relaxed a member in the DFT code, with plane waves and PAW, and any other functional is a single point on that structure, scaled to its own volume but for HSE06 and TASK. No segregation energy has been checked against a measurement."}], "members": [{"member": "interstitial H, at a charge of +1", "r2SCAN": -0.062, "HSE06": -0.053, "PBEsol": -0.051}, {"member": "interstitial He, neutral", "r2SCAN": -0.749, "HSE06": -0.732, "PBEsol": -0.709}, {"member": "interstitial Li, at a charge of +1", "r2SCAN": -0.635, "HSE06": -0.63, "PBEsol": -0.635}, {"member": "interstitial Na, at a charge of +1", "r2SCAN": -1.967, "HSE06": -1.95, "PBEsol": -1.931}, {"member": "interstitial Cu, at a charge of +1", "r2SCAN": -0.622, "HSE06": -0.605, "PBEsol": -0.594}], "agreement": {"margin": 0.01, "all methods": {"on_each_member's_sign": {"agree": 5, "disagree": 0}, "on_each_pair's_order": {"agree": 10, "disagree": 0}}, "HSE06 against r2SCAN": {"on_each_member's_sign": {"agree": 5, "disagree": 0}, "on_each_pair's_order": {"agree": 10, "disagree": 0}, "mean_difference": 0.013, "mean_absolute_difference_as_percent_of_the_mean_size": 1.6, "mean_absolute_difference_in_changes_between_members_as_percent_of_their_mean_size": 0.8}, "PBEsol against r2SCAN": {"on_each_member's_sign": {"agree": 5, "disagree": 0}, "on_each_pair's_order": {"agree": 10, "disagree": 0}, "mean_difference": 0.023, "mean_absolute_difference_as_percent_of_the_mean_size": 2.9, "mean_absolute_difference_in_changes_between_members_as_percent_of_their_mean_size": 2.7}}}]}